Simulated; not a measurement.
{"series": "Solutes and the host's own atoms diffusing along the coincidence interface of Cu(111) with Ta-terminated rock-salt TaN(111)", "what_changes": "the moving element", "about": "These values are gathered from the members' own records, and the series may have further members that aren't given here. A pair of members is compared in the methods that have both. The methods disagree on it if two put it in opposite orders, each by more than any stated margin, and it's otherwise too close to tell if one is within that margin. Signs are counted likewise. A percentage is null where the mean size is within the margin. Agreement between methods doesn't show that they're right.", "quantities": [{"quantity": "activation energy in the easiest direction, in eV", "methods_and_checks": [{"for": ["C", "O", "Al", "S", "Cl", "Ag", "Sn"], "about": "r²SCAN forms and saddles in the DFT code, from a learned potential's search, with the other methods as single points on those structures, scaled to their own lattices. They're at 0 K, with one defect in a small periodic cell. Each activation energy counts from the lowest state in its own cell, so an interface that binds the mover can have a higher one than the crystal and still carry more. H, B, C, N and O were made to travel only as interstitials. Guests weren't tried inside the liner or cap. This sort missed its lab check, of activation energies along wires' interfaces. Differences between liners or caps were off by 0.39 eV, or 128% of their measured size. Real liners and caps are often amorphous, and ours are crystals."}, {"for": ["Mn", "Co"], "about": "r²SCAN forms and saddles in the DFT code, from a learned potential's search, with the other methods as single points on those structures, scaled to their own lattices. They're at 0 K, with one defect in a small periodic cell. Each activation energy counts from the lowest state in its own cell, so an interface that binds the mover can have a higher one than the crystal and still carry more. H, B, C, N and O were made to travel only as interstitials. Guests weren't tried inside the liner or cap. This sort missed its lab check, of activation energies along wires' interfaces. Differences between liners or caps were off by 0.39 eV, or 128% of their measured size. Real liners and caps are often amorphous, and ours are crystals."}], "members": [{"member": "C", "note": "For C as an interstitial, at the interface: in this narrow cell it can travel through its periodic image, by a closed row of displaced atoms or by leaving a part of itself behind, which is no lone defect's route. Such forms, and the hops whose proposed paths do so, were set aside. For C as an interstitial, at the interface: at its highest point in either direction the two sides have sheared by 0.6 Å, which one defect couldn't do to a wide interface, so that barrier may depend on the cell's width. For C as an interstitial, at the interface: its lowest form also has Cu of the clean cell over 0.7 Å from any site, as when the guest pushes an atom aside or takes its place, or the other material flexes.", "r²SCAN": 1.17, "PBEsol": 1.2, "RPBE": 1.07}, {"member": "O", "r²SCAN": 1.71, "PBEsol": 1.63, "RPBE": 1.63}, {"member": "Al", "note": "For Al in place of Cu, with one Cu vacancy, at the interface: in this narrow cell it can travel through its periodic image, by a closed row of displaced atoms or by leaving a part of itself behind, which is no lone defect's route. Such forms, and the hops whose proposed paths do so, were set aside. ", "r²SCAN": 1.79, "PBEsol": 1.81, "RPBE": 1.63}, {"member": "S", "note": "For S in place of Cu, with one Cu vacancy, at the interface: in this narrow cell it can travel through its periodic image, by a closed row of displaced atoms or by leaving a part of itself behind, which is no lone defect's route. Such forms, and the hops whose proposed paths do so, were set aside. ", "r²SCAN": 1.99, "PBEsol": 2.01, "RPBE": 1.62}, {"member": "Cl", "r²SCAN": 2.01, "PBEsol": 2.06, "RPBE": 1.4}, {"member": "Mn", "r²SCAN": 1.65, "PBEsol": 1.67, "RPBE": 1.44}, {"member": "Co", "note": "For Co in place of Cu, with one Cu vacancy, at the interface: in this narrow cell it can travel through its periodic image, by a closed row of displaced atoms or by leaving a part of itself behind, which is no lone defect's route. Such forms, and the hops whose proposed paths do so, were set aside. For Co as an interstitial, or on a site beside an interstitial Cu atom, at the interface: in this narrow cell it can travel through its periodic image, by a closed row of displaced atoms or by leaving a part of itself behind, which is no lone defect's route. Such forms, and the hops whose proposed paths do so, were set aside. ", "r²SCAN": 1.82, "PBEsol": 1.9, "RPBE": 1.6}, {"member": "Ag", "note": "For Ag in place of Cu, with one Cu vacancy, at the interface: in this narrow cell it can travel through its periodic image, by a closed row of displaced atoms or by leaving a part of itself behind, which is no lone defect's route. Such forms, and the hops whose proposed paths do so, were set aside. ", "r²SCAN": 1.68, "PBEsol": 1.83, "RPBE": 1.52}, {"member": "Sn", "note": "For Sn in place of Cu, with one Cu vacancy, at the interface: in this narrow cell it can travel through its periodic image, by a closed row of displaced atoms or by leaving a part of itself behind, which is no lone defect's route. Such forms, and the hops whose proposed paths do so, were set aside. ", "r²SCAN": 1.58, "PBEsol": 1.66, "RPBE": 1.45}], "agreement": {"margin": 0.05, "PBEsol against r²SCAN": {"on_each_member's_sign": {"agree": 9, "disagree": 0}, "on_each_pair's_order": {"agree": 28, "disagree": 0, "too_close_to_tell": 8}, "mean_difference": 0.0411, "mean_absolute_difference_as_percent_of_the_mean_size": 3.4, "mean_absolute_difference_in_changes_between_members_as_percent_of_their_mean_size": 24.8}, "RPBE against r²SCAN": {"on_each_member's_sign": {"agree": 9, "disagree": 0}, "on_each_pair's_order": {"agree": 20, "disagree": 4, "too_close_to_tell": 12}, "mean_difference": -0.227, "mean_absolute_difference_as_percent_of_the_mean_size": 13.2, "mean_absolute_difference_in_changes_between_members_as_percent_of_their_mean_size": 62.7}}}, {"quantity": "segregation energy of the lowest state, in eV (negative where it's bound)", "methods_and_checks": [{"for": ["C", "O", "Al", "S", "Cl", "Ag", "Sn"], "about": "r²SCAN forms and saddles in the DFT code, from a learned potential's search, with the other methods as single points on those structures, scaled to their own lattices. They're at 0 K, with one defect in a small periodic cell. Each activation energy counts from the lowest state in its own cell, so an interface that binds the mover can have a higher one than the crystal and still carry more. H, B, C, N and O were made to travel only as interstitials. Guests weren't tried inside the liner or cap. This sort missed its lab check, of activation energies along wires' interfaces. Differences between liners or caps were off by 0.39 eV, or 128% of their measured size. Real liners and caps are often amorphous, and ours are crystals."}, {"for": ["Mn", "Co"], "about": "r²SCAN forms and saddles in the DFT code, from a learned potential's search, with the other methods as single points on those structures, scaled to their own lattices. They're at 0 K, with one defect in a small periodic cell. Each activation energy counts from the lowest state in its own cell, so an interface that binds the mover can have a higher one than the crystal and still carry more. H, B, C, N and O were made to travel only as interstitials. Guests weren't tried inside the liner or cap. This sort missed its lab check, of activation energies along wires' interfaces. Differences between liners or caps were off by 0.39 eV, or 128% of their measured size. Real liners and caps are often amorphous, and ours are crystals."}], "members": [{"member": "C", "note": "For C as an interstitial, at the interface: in this narrow cell it can travel through its periodic image, by a closed row of displaced atoms or by leaving a part of itself behind, which is no lone defect's route. Such forms, and the hops whose proposed paths do so, were set aside. For C as an interstitial, at the interface: at its highest point in either direction the two sides have sheared by 0.6 Å, which one defect couldn't do to a wide interface, so that barrier may depend on the cell's width. For C as an interstitial, at the interface: its lowest form also has Cu of the clean cell over 0.7 Å from any site, as when the guest pushes an atom aside or takes its place, or the other material flexes.", "r²SCAN": -2.07, "PBEsol": -2.0, "RPBE": -2.05}, {"member": "O", "r²SCAN": -2.95, "PBEsol": -2.92, "RPBE": -2.88}, {"member": "Al", "note": "For Al in place of Cu, with one Cu vacancy, at the interface: in this narrow cell it can travel through its periodic image, by a closed row of displaced atoms or by leaving a part of itself behind, which is no lone defect's route. Such forms, and the hops whose proposed paths do so, were set aside. ", "r²SCAN": -0.19, "PBEsol": -0.11, "RPBE": -0.16}, {"member": "S", "note": "For S in place of Cu, with one Cu vacancy, at the interface: in this narrow cell it can travel through its periodic image, by a closed row of displaced atoms or by leaving a part of itself behind, which is no lone defect's route. Such forms, and the hops whose proposed paths do so, were set aside. ", "r²SCAN": -1.32, "PBEsol": -1.12, "RPBE": -1.0}, {"member": "Cl", "r²SCAN": -1.03, "PBEsol": -0.91, "RPBE": -0.68}, {"member": "Mn", "r²SCAN": -0.09, "PBEsol": -0.18, "RPBE": -0.16}, {"member": "Co", "note": "For Co in place of Cu, with one Cu vacancy, at the interface: in this narrow cell it can travel through its periodic image, by a closed row of displaced atoms or by leaving a part of itself behind, which is no lone defect's route. Such forms, and the hops whose proposed paths do so, were set aside. For Co as an interstitial, or on a site beside an interstitial Cu atom, at the interface: in this narrow cell it can travel through its periodic image, by a closed row of displaced atoms or by leaving a part of itself behind, which is no lone defect's route. Such forms, and the hops whose proposed paths do so, were set aside. ", "r²SCAN": -0.29, "PBEsol": -0.42, "RPBE": -0.38}, {"member": "Ag", "note": "For Ag in place of Cu, with one Cu vacancy, at the interface: in this narrow cell it can travel through its periodic image, by a closed row of displaced atoms or by leaving a part of itself behind, which is no lone defect's route. Such forms, and the hops whose proposed paths do so, were set aside. ", "r²SCAN": -0.14, "PBEsol": -0.15, "RPBE": -0.22}, {"member": "Sn", "note": "For Sn in place of Cu, with one Cu vacancy, at the interface: in this narrow cell it can travel through its periodic image, by a closed row of displaced atoms or by leaving a part of itself behind, which is no lone defect's route. Such forms, and the hops whose proposed paths do so, were set aside. ", "r²SCAN": -0.33, "PBEsol": -0.34, "RPBE": -0.41}], "agreement": {"margin": 0.05, "PBEsol against r²SCAN": {"on_each_member's_sign": {"agree": 9, "disagree": 0}, "on_each_pair's_order": {"agree": 32, "disagree": 1, "too_close_to_tell": 3}, "mean_difference": 0.0289, "mean_absolute_difference_as_percent_of_the_mean_size": 8.8, "mean_absolute_difference_in_changes_between_members_as_percent_of_their_mean_size": 10.9}, "RPBE against r²SCAN": {"on_each_member's_sign": {"agree": 9, "disagree": 0}, "on_each_pair's_order": {"agree": 32, "disagree": 0, "too_close_to_tell": 4}, "mean_difference": 0.0522, "mean_absolute_difference_as_percent_of_the_mean_size": 13.2, "mean_absolute_difference_in_changes_between_members_as_percent_of_their_mean_size": 16.6}}}, {"quantity": "activation energy in the easiest direction less the perfect crystal's, in eV", "methods_and_checks": [{"for": ["C", "O", "Al", "S", "Cl", "Ag", "Sn"], "about": "r²SCAN forms and saddles in the DFT code, from a learned potential's search, with the other methods as single points on those structures, scaled to their own lattices. They're at 0 K, with one defect in a small periodic cell. Each activation energy counts from the lowest state in its own cell, so an interface that binds the mover can have a higher one than the crystal and still carry more. H, B, C, N and O were made to travel only as interstitials. Guests weren't tried inside the liner or cap. This sort missed its lab check, of activation energies along wires' interfaces. Differences between liners or caps were off by 0.39 eV, or 128% of their measured size. Real liners and caps are often amorphous, and ours are crystals."}, {"for": ["Mn", "Co"], "about": "r²SCAN forms and saddles in the DFT code, from a learned potential's search, with the other methods as single points on those structures, scaled to their own lattices. They're at 0 K, with one defect in a small periodic cell. Each activation energy counts from the lowest state in its own cell, so an interface that binds the mover can have a higher one than the crystal and still carry more. H, B, C, N and O were made to travel only as interstitials. Guests weren't tried inside the liner or cap. This sort missed its lab check, of activation energies along wires' interfaces. Differences between liners or caps were off by 0.39 eV, or 128% of their measured size. Real liners and caps are often amorphous, and ours are crystals."}], "members": [{"member": "C", "note": "For C as an interstitial, at the interface: in this narrow cell it can travel through its periodic image, by a closed row of displaced atoms or by leaving a part of itself behind, which is no lone defect's route. Such forms, and the hops whose proposed paths do so, were set aside. For C as an interstitial, at the interface: at its highest point in either direction the two sides have sheared by 0.6 Å, which one defect couldn't do to a wide interface, so that barrier may depend on the cell's width. For C as an interstitial, at the interface: its lowest form also has Cu of the clean cell over 0.7 Å from any site, as when the guest pushes an atom aside or takes its place, or the other material flexes.", "r²SCAN": 0.01, "PBEsol": 0.01, "RPBE": 0.01}, {"member": "O", "r²SCAN": 1.12, "PBEsol": 1.06, "RPBE": 1.16}, {"member": "Al", "note": "For Al in place of Cu, with one Cu vacancy, at the interface: in this narrow cell it can travel through its periodic image, by a closed row of displaced atoms or by leaving a part of itself behind, which is no lone defect's route. Such forms, and the hops whose proposed paths do so, were set aside. ", "r²SCAN": -0.09, "PBEsol": -0.17, "RPBE": -0.01}, {"member": "S", "note": "For S in place of Cu, with one Cu vacancy, at the interface: in this narrow cell it can travel through its periodic image, by a closed row of displaced atoms or by leaving a part of itself behind, which is no lone defect's route. Such forms, and the hops whose proposed paths do so, were set aside. ", "r²SCAN": 0.52, "PBEsol": 0.39, "RPBE": 0.34}, {"member": "Cl", "r²SCAN": 0.57, "PBEsol": 0.46, "RPBE": 0.15}, {"member": "Mn", "r²SCAN": -0.24, "PBEsol": -0.36, "RPBE": -0.21}, {"member": "Co", "note": "For Co in place of Cu, with one Cu vacancy, at the interface: in this narrow cell it can travel through its periodic image, by a closed row of displaced atoms or by leaving a part of itself behind, which is no lone defect's route. Such forms, and the hops whose proposed paths do so, were set aside. For Co as an interstitial, or on a site beside an interstitial Cu atom, at the interface: in this narrow cell it can travel through its periodic image, by a closed row of displaced atoms or by leaving a part of itself behind, which is no lone defect's route. Such forms, and the hops whose proposed paths do so, were set aside. ", "r²SCAN": -0.17, "PBEsol": -0.46, "RPBE": -0.25}, {"member": "Ag", "note": "For Ag in place of Cu, with one Cu vacancy, at the interface: in this narrow cell it can travel through its periodic image, by a closed row of displaced atoms or by leaving a part of itself behind, which is no lone defect's route. Such forms, and the hops whose proposed paths do so, were set aside. ", "r²SCAN": -0.11, "PBEsol": -0.09, "RPBE": -0.04}, {"member": "Sn", "note": "For Sn in place of Cu, with one Cu vacancy, at the interface: in this narrow cell it can travel through its periodic image, by a closed row of displaced atoms or by leaving a part of itself behind, which is no lone defect's route. Such forms, and the hops whose proposed paths do so, were set aside. ", "r²SCAN": -0.1, "PBEsol": -0.11, "RPBE": -0.01}], "agreement": {"margin": 0.05, "PBEsol against r²SCAN": {"on_each_member's_sign": {"agree": 8, "disagree": 0, "too_close_to_tell": 1}, "on_each_pair's_order": {"agree": 31, "disagree": 1, "too_close_to_tell": 4}, "mean_difference": -0.0867, "mean_absolute_difference_as_percent_of_the_mean_size": 28.0, "mean_absolute_difference_in_changes_between_members_as_percent_of_their_mean_size": 21.0}, "RPBE against r²SCAN": {"on_each_member's_sign": {"agree": 5, "disagree": 0, "too_close_to_tell": 4}, "on_each_pair's_order": {"agree": 28, "disagree": 0, "too_close_to_tell": 8}, "mean_difference": -0.0411, "mean_absolute_difference_as_percent_of_the_mean_size": 33.8, "mean_absolute_difference_in_changes_between_members_as_percent_of_their_mean_size": 35.0}}}, {"quantity": "activation energy of that mover's dilute flux in the easiest direction less the perfect crystal's, in eV (with the segregation energy counted)", "methods_and_checks": [{"for": ["C", "O", "Al", "S", "Cl", "Ag", "Sn"], "about": "r²SCAN forms and saddles in the DFT code, from a learned potential's search, with the other methods as single points on those structures, scaled to their own lattices. They're at 0 K, with one defect in a small periodic cell. Each activation energy counts from the lowest state in its own cell, so an interface that binds the mover can have a higher one than the crystal and still carry more. H, B, C, N and O were made to travel only as interstitials. Guests weren't tried inside the liner or cap. This sort missed its lab check, of activation energies along wires' interfaces. Differences between liners or caps were off by 0.39 eV, or 128% of their measured size. Real liners and caps are often amorphous, and ours are crystals."}, {"for": ["Mn", "Co"], "about": "r²SCAN forms and saddles in the DFT code, from a learned potential's search, with the other methods as single points on those structures, scaled to their own lattices. They're at 0 K, with one defect in a small periodic cell. Each activation energy counts from the lowest state in its own cell, so an interface that binds the mover can have a higher one than the crystal and still carry more. H, B, C, N and O were made to travel only as interstitials. Guests weren't tried inside the liner or cap. This sort missed its lab check, of activation energies along wires' interfaces. Differences between liners or caps were off by 0.39 eV, or 128% of their measured size. Real liners and caps are often amorphous, and ours are crystals."}], "members": [{"member": "C", "note": "For C as an interstitial, at the interface: in this narrow cell it can travel through its periodic image, by a closed row of displaced atoms or by leaving a part of itself behind, which is no lone defect's route. Such forms, and the hops whose proposed paths do so, were set aside. For C as an interstitial, at the interface: at its highest point in either direction the two sides have sheared by 0.6 Å, which one defect couldn't do to a wide interface, so that barrier may depend on the cell's width. For C as an interstitial, at the interface: its lowest form also has Cu of the clean cell over 0.7 Å from any site, as when the guest pushes an atom aside or takes its place, or the other material flexes.", "r²SCAN": -2.06, "PBEsol": -1.99, "RPBE": -2.04}, {"member": "O", "r²SCAN": -1.83, "PBEsol": -1.86, "RPBE": -1.72}, {"member": "Al", "note": "For Al in place of Cu, with one Cu vacancy, at the interface: in this narrow cell it can travel through its periodic image, by a closed row of displaced atoms or by leaving a part of itself behind, which is no lone defect's route. Such forms, and the hops whose proposed paths do so, were set aside. ", "r²SCAN": -0.28, "PBEsol": -0.28, "RPBE": -0.16}, {"member": "S", "note": "For S in place of Cu, with one Cu vacancy, at the interface: in this narrow cell it can travel through its periodic image, by a closed row of displaced atoms or by leaving a part of itself behind, which is no lone defect's route. Such forms, and the hops whose proposed paths do so, were set aside. ", "r²SCAN": -0.8, "PBEsol": -0.73, "RPBE": -0.66}, {"member": "Cl", "r²SCAN": -0.45, "PBEsol": -0.46, "RPBE": -0.52}, {"member": "Mn", "r²SCAN": -0.32, "PBEsol": -0.54, "RPBE": -0.36}, {"member": "Co", "note": "For Co in place of Cu, with one Cu vacancy, at the interface: in this narrow cell it can travel through its periodic image, by a closed row of displaced atoms or by leaving a part of itself behind, which is no lone defect's route. Such forms, and the hops whose proposed paths do so, were set aside. For Co as an interstitial, or on a site beside an interstitial Cu atom, at the interface: in this narrow cell it can travel through its periodic image, by a closed row of displaced atoms or by leaving a part of itself behind, which is no lone defect's route. Such forms, and the hops whose proposed paths do so, were set aside. ", "r²SCAN": -0.45, "PBEsol": -0.89, "RPBE": -0.63}, {"member": "Ag", "note": "For Ag in place of Cu, with one Cu vacancy, at the interface: in this narrow cell it can travel through its periodic image, by a closed row of displaced atoms or by leaving a part of itself behind, which is no lone defect's route. Such forms, and the hops whose proposed paths do so, were set aside. ", "r²SCAN": -0.25, "PBEsol": -0.24, "RPBE": -0.25}, {"member": "Sn", "note": "For Sn in place of Cu, with one Cu vacancy, at the interface: in this narrow cell it can travel through its periodic image, by a closed row of displaced atoms or by leaving a part of itself behind, which is no lone defect's route. Such forms, and the hops whose proposed paths do so, were set aside. ", "r²SCAN": -0.43, "PBEsol": -0.45, "RPBE": -0.42}], "agreement": {"margin": 0.05, "PBEsol against r²SCAN": {"on_each_member's_sign": {"agree": 9, "disagree": 0}, "on_each_pair's_order": {"agree": 28, "disagree": 3, "too_close_to_tell": 5}, "mean_difference": -0.0633, "mean_absolute_difference_as_percent_of_the_mean_size": 12.7, "mean_absolute_difference_in_changes_between_members_as_percent_of_their_mean_size": 23.4}, "RPBE against r²SCAN": {"on_each_member's_sign": {"agree": 9, "disagree": 0}, "on_each_pair's_order": {"agree": 30, "disagree": 0, "too_close_to_tell": 6}, "mean_difference": 0.0122, "mean_absolute_difference_as_percent_of_the_mean_size": 10.0, "mean_absolute_difference_in_changes_between_members_as_percent_of_their_mean_size": 16.9}}}]}